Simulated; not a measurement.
{"series": "Adsorption of the hydrogen halides on TiN(111), with a full layer of NH in the places of the next N", "what_changes": "the halogen", "about": "These values are gathered from the members' own records, and the series may have further members that aren't given here. A pair of members is compared in the methods that have both. The methods disagree on it if two put it in opposite orders, each by more than any stated margin, and it's otherwise too close to tell if one is within that margin. Signs are counted likewise. A percentage is null where the mean size is within the margin. Agreement between methods doesn't show that they're right.", "quantities": [{"quantity": "adsorption energy, in eV", "methods_and_checks": ["Plane-wave PAW DFT, with one adsorbate in a periodic slab's cell. A learned potential proposed the poses, r²SCAN+rVV10 relaxed the best, and the other functionals took its lowest structure, which they relaxed again on metals and left as it was elsewhere, so another form may be lower in them. Each value is for the lowest structure found in which the adsorbate stays whole, counted from the clean slab and the free adsorbate, and is negative for binding. A member that reacted in every start, or in effect in its lowest structure, is missing. Reactions weren't searched for and no barrier was calculated, so a member with no remark on a lower product may be only metastable too. Members can also differ in their cell, as each one's coverage shows, and unlike surfaces in their slab's thickness and in how fully they're ended."], "members": [{"member": "HF", "note": "1.1 per nm²; hydrogen-bonded; its class is unchecked against measurements", "r²SCAN+rVV10": -0.5, "rev-vdW-DF2": -0.42, "vdW-DF2": -0.33}, {"member": "HCl", "note": "1.1 per nm²; no bond to the surface; the search also met a lower product of a reaction, at -0.75 eV in r²SCAN+rVV10; its class is unchecked against measurements; its own record has a doubt. ", "r²SCAN+rVV10": -0.15, "rev-vdW-DF2": -0.14, "vdW-DF2": -0.16}, {"member": "HBr", "note": "1.1 per nm²; no bond to the surface; the search also met a lower product of a reaction, at -1.00 eV in r²SCAN+rVV10; its class is unchecked against measurements; its own record has a doubt. ", "r²SCAN+rVV10": -0.2, "rev-vdW-DF2": -0.18, "vdW-DF2": -0.2}, {"member": "HI", "note": "1.1 per nm²; no bond to the surface; the search also met a lower product of a reaction, at -1.16 eV in r²SCAN+rVV10; its class is unchecked against measurements", "r²SCAN+rVV10": -0.36, "rev-vdW-DF2": -0.31, "vdW-DF2": -0.25}], "agreement": {"margin": 0.05, "all methods": {"on_each_member's_sign": {"agree": 4, "disagree": 0}, "on_each_pair's_order": {"agree": 4, "disagree": 0, "too_close_to_tell": 2}}, "rev-vdW-DF2 against r²SCAN+rVV10": {"on_each_member's_sign": {"agree": 4, "disagree": 0}, "on_each_pair's_order": {"agree": 5, "disagree": 0, "too_close_to_tell": 1}, "mean_difference": 0.04, "mean_absolute_difference_as_percent_of_the_mean_size": 13.2, "mean_absolute_difference_in_changes_between_members_as_percent_of_their_mean_size": 19.8}, "vdW-DF2 against r²SCAN+rVV10": {"on_each_member's_sign": {"agree": 4, "disagree": 0}, "on_each_pair's_order": {"agree": 4, "disagree": 0, "too_close_to_tell": 2}, "mean_difference": 0.0675, "mean_absolute_difference_as_percent_of_the_mean_size": 24.0, "mean_absolute_difference_in_changes_between_members_as_percent_of_their_mean_size": 53.7}}}]}